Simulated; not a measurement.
{"formula": "Sc2MgPd5", "space_group": "Pbam", "property": "orbital make-up of the electronic states", "method": {"name": "r²SCAN, with Löwdin's projections of the states", "program": "our DFT code", "known_error": "In our tests on 61 crystals, our DFT code and VASP agreed within 0.05 eV on a centre and 1 point on a share nine times in ten, but another choice of orbitals often changes a share by 10 to 60% of itself, and typically moves a centre by 0.1 eV, or by 0.3 for an early metal's d and 0.7 for a metal's p."}, "notes": ["Our DFT code projects the states on free atoms' orbitals, made orthogonal by Löwdin's method, and our own script averages over energy, so counts and shares are approximate.", "A shell's centre is the mean energy of the middle 80% of its filled states, over all its element's atoms, and its marks are the means around their 10% and 90% points. Its count includes its share of the bonds, so a formally empty shell has one too.", "Energies are from the Fermi level, and states are counted down to −12 eV, or −17 for Sc 3d. A shell may have gaps between its marks, so its centre is a mean and needn't be a level. Weight in a distant band can pull a mark far out, and the centre too.", "Densities of states are of both spins, and are converged to about 5%, except beside narrow peaks and in dips. Those at the Fermi level are averaged over about 0.1 eV, so beside a steep edge they take in its tail.", "The d shell of Sc is wide enough to take in part of the neighbours' states, so its weight in the filled states and at the Fermi level can be too high."], "caution": "Some of these results are doubtful; see the notes after them.", "values": {"filled_shells": {"Sc 3d": {"electrons_per_atom": 1.7, "centre_eV": -3.35, "lower_mark_eV": -5.3, "upper_mark_eV": -1.0}, "Pd 4d": {"electrons_per_atom": 9.4, "centre_eV": -3.84, "lower_mark_eV": -5.2, "upper_mark_eV": -2.3}}, "states_at_the_fermi_level_per_eV_per_atom": 0.23, "mean_states_per_eV_per_atom_in_ranges_from_the_fermi_level": {"−1.5 to 0 eV": 0.19, "−0.3 to 0 eV": 0.11, "0 to 0.3 eV": 0.6, "0 to 1.5 eV": 0.93}, "shares_at_the_fermi_level_percent": {"Sc 3d": 23, "Pd 4d": 19, "the rest": 58}, "states_at_the_fermi_level_per_eV_per_atom_of_its_element": {"Sc 3d": 0.21, "Pd 4d": 0.069}}, "structure": {"cell": {"a": 5.596, "b": 11.096, "c": 4.141}, "sites": [["Sc", "4g", 0.1858, 0.3586, 0], ["Mg", "2b", 0, 0, 0.5], ["Pd", "2d", 0, 0.5, 0.5], ["Pd", "4g", 0.2006, 0.1124, 0], ["Pd", "4h", 0.0618, 0.7519, 0.5]], "relaxed_in": "r²SCAN", "starting_structure": "a guess, made by putting other elements into another crystal's structure, and relaxing or resizing it with learned potentials"}, "ground_state": {"method": "r²SCAN", "program": "our DFT code", "energy_above_hull_meV_per_atom": 0, "magnetic_order": "none"}, "notes_on_the_results": {"notes": ["Within 1.5 eV of the Fermi level the density of states, per eV and atom and averaged over about 0.1 eV, is highest (1.76) at the upper end of that range. Within 1.5 eV of the Fermi level it is lowest (0.094) at −0.30 eV.", "The rest of the states lies in shells that aren't named, such as most elements' outer s, or in no orbital, as between the atoms. At the Fermi level it is so large that the named shells are a poor description. Most metals' empty p shells aren't projected on, so their neighbours' counts and shares take in part of that weight."]}, "run_times": {"this_property": ["Our DFT code, r²SCAN single point with density of states (16 atoms, 252 k-points, 1,152-point k-mesh for the density of states): 95 s on 16 vCPUs (Intel Xeon)."]}}